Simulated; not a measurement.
{"property": "local vibrational modes of a defect", "host": "4H-SiC", "formula": "SiC", "defect": "B on a site of Si paired with O on a site of C", "symbol": "B_Si–O_C", "charge": "+1", "space_group_of_the_host": "P6_3mc", "series": ["Local modes of B on a site of Si paired with another defect, in 4H-SiC", "Local modes of B_Si–O_C in 4H-SiC, by charge", "Local modes of B_Si–O_C(+1) across hosts"], "method": "Every value is calculated by DFT, and not measured, in the plane-wave PAW program VASP 6.6.1, and is in the meta-GGA r²SCAN unless it's under another method's name. The cell has 96 sites, on the lattice of r²SCAN in our DFT code, with one mean-value k-point, a cutoff of 500 eV and the PAW files B_GW, C_GW_new, O_GW_new and Si. Its charge has a uniform background, and its forces no correction for that. Each run began with a rough one in PBEsol, from neutral atoms, whose mismatch in charge can set off a BRMIX warning there. The form and spin that it starts from were the lowest at this charge in HSE06, in a search of many sites, shapes and spins in our DFT code, on an earlier build, in which this charge is stable for some Fermi levels. That leaves out states whose carrier spreads into the host's bands. Such a search misses a lower form in about 4% of cases. r²SCAN relaxed that start, and moved each light atom (B#1 and O#2) by ±0.02 Å along three axes. The other force constants began as the perfect supercell's in r²SCAN, with guessed springs for new bonds. Those that a local mode needs were then calculated, by further moves along it, until at least 95% of it lay along calculated moves. That analysis is by our own code. To compare methods, the screened hybrid HSE06 and the GGAs PBEsol and RPBE were each set to relax the defect in that cell, and to move it there along the highest of those modes, up to three (only the highest of a degenerate set), allowing for a small change in their shape. All keep that one lattice. Each method's own would change its values. There is no dispersion term, spin–orbit coupling, temperature or zero-point expansion of the lattice.", "lab_check": "For modes of heavier atoms, r²SCAN passed a check against 45 measured lines in semiconductors, with none in an oxide. It found no mode for one. Its harmonic values of the rest were 2.0% off on average and 9% at worst, and its changes between defects in one host were 8% off, with the right sign in 269 of the 270 that were over 3%. HSE06 was about 2% off, and PBEsol and RPBE 3 to 4% too low. Over both H and heavier atoms, 45 isotope shifts were 4.6% off. Most of the measured lines were read in abstracts, reviews and tables, and no mode in a gap of the host's bands was among them.", "known_error": "In 95 defects in oxides, nitrides and other crystals with wide gaps, a cell of about twice this size changed local modes by 0.5% on average and 2.6% at most, but for one that relaxed otherwise. A 2×2×2 k-mesh changed those of about 120 defects by 0.2% on average and 3% at most. Harder PAW files at 950 eV changed 115 defects' modes by 0.5% on average and 7% at most. Moving every atom changed three defects' by at most 0.2%. A mode near a band's edge can count as local in one cell and not in another, and one can be missed if it's weakly localised, above all in a gap, or if it lies mostly on a displaced neighbour. Under 1,000 cm⁻¹ HSE06's values, which come from its forces, are now and then rough. ", "definitions": "A local mode here lies outside the perfect crystal's phonon bands (over 1% above their top, or in a gap and 2.5% clear of them), and has at least 30% of its kinetic energy on the light atoms and their neighbours. The defect's other atoms may have modes of their own, which are given apart, and only where they were calculated and lie over 2% above the bands. The point group is that of the atoms within about 3 Å of the defect, to 0.05 Å. Modes that it makes degenerate are given as one, at their mean, since the cell's shape and its k-points can split them, and can lower the point group too. Wavenumbers are harmonic unless they're called anharmonic, and are for each element's commonest isotope. Whether a mode shows in infrared absorption or Raman scattering isn't calculated. A light atom's force constants and own wavenumbers are with every other atom held, along its three principal axes, and aren't lines of a spectrum. Its quartiles are those of the wavenumbers among which its kinetic energy along that axis is shared once all atoms move. Inside the host's bands these are rough, since they rest mostly on the perfect crystal's force constants, and are no sharp lines. A small v is a vacancy.", "structure_in_r²SCAN": {"shape": "One B lies 0.47 Å from a 4-fold site of Si, with 3 C at 1.63 to 1.64 Å. One O lies 0.32 Å from a 4-fold site of C, with 3 Si at 1.85 Å. Those two atoms are 2.68 Å apart.", "point_group": "Cs", "atoms_Å": {"B#1": "0.000 0.000 0.000", "O#2": "0.000 -2.521 -0.899", "C#3": "1.409 0.412 -0.716", "C#4": "-1.411 0.412 -0.716", "C#5": "0.000 -0.398 1.592", "Si#6": "-1.569 -3.172 -0.170", "Si#7": "1.568 -3.172 -0.170", "Si#8": "-0.001 -2.266 -2.735", "C#9": "-3.033 -2.217 -0.792", "C#10": "3.031 -2.217 -0.792"}, "largest_force_left_eV/Å": 0.003}, "electrons_in_r²SCAN": {"net_spin_μB": 0, "least_gap_within_one_spin_at_the_k_point_eV": 2.78, "energies_of_other_net_spins_above_it_unrelaxed_eV": {"2 μB": 2.74}}, "top_of_the_host's_phonon_bands_in_r²SCAN": "956 cm⁻¹, from the force constants of a perfect cell of 160 sites. Those lack the long-range field of the longest longitudinal optical waves, which may lie higher, or in a gap. Without that field a gap among the optical bands can also close, and a mode in it then isn't listed.", "local_modes": [{"r²SCAN_wavenumber_cm⁻¹": 700, "degeneracy": 1, "lies": "in the gap between the host's phonon bands, from 627 to 740 cm⁻¹", "motion": "It's mostly a motion of other atoms, with under a tenth of its kinetic energy on B#1 and O#2.", "shares_of_its_kinetic_energy": {"C#4": 0.28, "C#3": 0.26, "C#10": 0.07, "C#9": 0.07, "B#1": 0.03}, "moves_for_a_longest_of_1": {"B#1": "0.36 -0.01 0.01", "C#3": "0.01 -0.94 -0.21", "C#4": "-0.04 0.97 0.25", "C#5": "0.21 -0.03 -0.02", "Si#6": "-0.06 0.02 -0.02", "Si#7": "-0.06 -0.02 0.02", "C#9": "0.43 0.17 -0.18", "C#10": "0.44 -0.22 0.16"}, "changes_of_bonds_with_those_moves": {"B#1–C#3": -0.44, "B#1–C#4": 0.49}, "isotopes_in_r²SCAN": [{"change": "¹⁰B in place of ¹¹B at B#1", "wavenumber_cm⁻¹": 701, "shift_cm⁻¹": 1.1}], "by_method_cm⁻¹": {"r²SCAN": 700, "HSE06": 705, "PBEsol": 691, "RPBE": 697}, "methods'_range_as_%_of_their_mean": 2.0}, {"r²SCAN_wavenumber_cm⁻¹": 698, "degeneracy": 1, "lies": "in the gap between the host's phonon bands, from 627 to 740 cm⁻¹", "motion": "It's mostly a motion of other atoms, with under a tenth of its kinetic energy on B#1 and O#2.", "shares_of_its_kinetic_energy": {"C#5": 0.33, "C#3": 0.11, "C#4": 0.1, "B#1": 0.05, "C#10": 0.04, "C#9": 0.03}, "moves_for_a_longest_of_1": {"B#1": "0.01 0.17 -0.36", "C#3": "-0.15 -0.45 -0.33", "C#4": "0.18 -0.38 -0.33", "C#5": "-0.02 0.90 0.44", "Si#6": "0.04 0.00 0.04", "Si#7": "-0.04 -0.01 0.05", "Si#8": "0.00 -0.08 0.02", "C#9": "-0.24 -0.11 0.13", "C#10": "0.27 -0.14 0.13"}, "changes_of_bonds_with_those_moves": {"B#1–C#3": -0.31, "B#1–C#4": -0.3, "B#1–C#5": 0.6}, "isotopes_in_r²SCAN": [{"change": "¹⁰B in place of ¹¹B at B#1", "wavenumber_cm⁻¹": 700, "shift_cm⁻¹": 1.6}, {"change": "¹³C in place of ¹²C at C#5", "wavenumber_cm⁻¹": 688, "shift_cm⁻¹": -10.0}], "by_method_cm⁻¹": {"r²SCAN": 698, "HSE06": 704, "PBEsol": 692, "RPBE": 696}, "methods'_range_as_%_of_their_mean": 1.7}], "light_atoms_in_r²SCAN": [{"atom": "B#1", "neighbours_Å": {"C#3": 1.633, "C#4": 1.635, "C#5": 1.641}, "principal_axes": [{"axis": "-1.00 -0.01 0.04", "force_constant_eV/Å²": 23.2, "own_wavenumber_cm⁻¹": 757, "quartiles_cm⁻¹": [560, 800, 960]}, {"axis": "-0.04 0.34 -0.94", "force_constant_eV/Å²": 22.8, "own_wavenumber_cm⁻¹": 750, "quartiles_cm⁻¹": [550, 770, 950]}, {"axis": "0.00 0.94 0.34", "force_constant_eV/Å²": 15.7, "own_wavenumber_cm⁻¹": 623, "quartiles_cm⁻¹": [560, 600, 640]}]}, {"atom": "O#2", "neighbours_Å": {"Si#6": 1.848, "Si#7": 1.848, "Si#8": 1.853}, "principal_axes": [{"axis": "-1.00 0.02 -0.05", "force_constant_eV/Å²": 15.2, "own_wavenumber_cm⁻¹": 508, "quartiles_cm⁻¹": [470, 520, 530]}, {"axis": "-0.05 -0.40 0.91", "force_constant_eV/Å²": 14.5, "own_wavenumber_cm⁻¹": 496, "quartiles_cm⁻¹": [430, 500, 540]}, {"axis": "0.00 -0.91 -0.40", "force_constant_eV/Å²": 9.34, "own_wavenumber_cm⁻¹": 398, "quartiles_cm⁻¹": [320, 380, 440]}]}], "bonds_by_method_Å": {"mean from B#1 to C#3, C#4 and C#5": {"r²SCAN": 1.636, "HSE06": 1.634, "PBEsol": 1.629, "RPBE": 1.631}, "mean from O#2 to Si#6, Si#7 and Si#8": {"r²SCAN": 1.85, "HSE06": 1.847, "PBEsol": 1.852, "RPBE": 1.858}}, "host_crystal": {"primitive_cell_Å": ["3.0779 0.0000 0.0000", "-1.5390 2.6655 0.0000", "0.0000 0.0000 10.0772"], "supercell_matrices": {"96 sites": [[4, 2, 0], [-2, 2, 0], [1, 2, 1]]}}, "run_times": ["r²SCAN relaxation, force constants and local modes, in VASP, in the small cell (96 atoms): 4,228 s on 16 vCPUs (AMD EPYC).", "HSE06 relaxation and displacements, in VASP, in the small cell (96 atoms): 975 s on 32 vCPUs (AMD EPYC).", "PBEsol relaxation and displacements, in VASP, in the small cell (96 atoms): 161 s on 16 vCPUs (AMD EPYC).", "RPBE relaxation and displacements, in VASP, in the small cell (96 atoms): 241 s on 16 vCPUs (AMD EPYC).", "r²SCAN single point at another spin, in VASP, in the small cell (96 atoms): 99 s on 16 vCPUs (AMD EPYC)."]}